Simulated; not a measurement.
{"formula": "Zr2O(AsO4)2", "space_group": "C2/m", "property": "elastic stiffness", "method": {"name": "r²SCAN, from the stresses under strains of about 1% with the atoms relaxed, at 0 K", "program": "dft", "known_error": "In our tests of r²SCAN on semiconductors and insulators without moments, the bulk modulus was typically 6% from the measured one (167 crystals), and the shear modulus 4%, mostly too high (57)."}, "notes": ["The constants are the independent ones, in Voigt's notation, with x along a and y in the plane of a and b.", "The first three moduli are a polycrystal's, as Hill's means of Reuss's and Voigt's bounds, and they give the sound speeds and the Debye temperature. The hydrostatic bulk modulus is a single crystal's, in the limit of zero pressure. The minimum conductivity is Cahill's estimate of what vibrations alone would carry in the same solid fully disordered, at high temperature, and isn't the crystal's.", "An elastically stable crystal can still have unstable vibrations.", "The remaining notes are on the crystal's structure and ground state.", "The gap in r²SCAN is typically 20 to 30% too narrow, by our tests."], "caution": "Some of these results are doubtful; see the notes after them.", "structure": {"cell": {"a": 14.041, "b": 6.864, "c": 10.437, "beta": 132.33}, "sites": [["Zr", "4i", 0.0447, 0, 0.3599], ["Zr", "4i", 0.1502, 0, 0.0946], ["As", "4i", 0.25, 0, 0.8375], ["As", "4i", 0.373, 0, 0.5437], ["O", "4i", 0.042, 0, 0.1564], ["O", "4i", 0.1115, 0, 0.6247], ["O", "4i", 0.168, 0, 0.9055], ["O", "4i", 0.2446, 0, 0.5265], ["O", "4i", 0.3221, 0, 0.3444], ["O", "8j", 0.0377, 0.3003, 0.3509], ["O", "8j", 0.1608, 0.3019, 0.0969]], "relaxed_in": "r²SCAN", "starting_structure": "a guess, made by putting other elements into another crystal's structure, and relaxing or resizing it with learned potentials"}, "values": {"bulk_modulus_GPa": 76.0, "shear_modulus_GPa": 40.8, "young_modulus_GPa": 104, "poisson_ratio": 0.27, "elastically_stable": true, "elastic_constants_GPa": {"C11": 118, "C12": 65.3, "C13": 20.5, "C22": 318, "C23": 49.9, "C33": 126, "C44": 20.3, "C55": 49.8, "C66": 28.5, "C15": -16.4, "C25": 9.8, "C35": -31.9, "C46": -0.2}, "density_g_per_cm3": 4.25, "hydrostatic_bulk_modulus_GPa": 59.5, "bulk_modulus_bounds_GPa": [59.5, 92.6], "shear_modulus_bounds_GPa": [33.5, 48.1], "universal_anisotropy_index": 2.7, "bulk_over_shear_modulus": 1.86, "young_moduli_along_x_y_z_GPa": [97.7, 250, 95.7], "linear_compressibilities_along_x_y_z_per_TPa": [8.21, -0.18, 8.77], "longitudinal_sound_speed_km_per_s": 5.54, "transverse_sound_speed_km_per_s": 3.1, "mean_sound_speed_km_per_s": 3.45, "debye_temperature_K": 423, "minimum_lattice_thermal_conductivity_W_per_m_K": 1.1}, "ground_state": {"method": "r²SCAN", "program": "dft", "energy_above_hull_meV_per_atom": 0, "magnetic_order": "none"}, "notes_on_the_results": {"notes": ["The crystal is so anisotropic that its polycrystal's moduli are only a rough guide.", "The remaining notes are on the crystal's structure and ground state.", "Learned potentials relaxed some other structures of this formula and put them higher, and DFT didn't calculate them, so one may still be lower."]}, "run_times": {"this_property": ["r²SCAN relaxation in a fixed cell for the elastic constants, 9 runs (26 atoms, 48 k-points): from 15 s (3 steps) to 55 s (7 steps) on 16 vCPUs, summing to 4.3 min."]}}